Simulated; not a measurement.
{"formula": "LaScNi2Sn2", "space_group": "P-3m1", "property": "orbital make-up of the electronic states", "method": {"name": "r²SCAN, with Löwdin's projections of the states", "program": "our DFT code", "known_error": "In our tests on 61 crystals, our DFT code and VASP agreed within 0.05 eV on a centre and 1 point on a share nine times in ten, but another choice of orbitals often changes a share by 10 to 60% of itself, and typically moves a centre by 0.1 eV, or by 0.3 for an early metal's d and 0.7 for a metal's p."}, "notes": ["Our DFT code projects the states on free atoms' orbitals, made orthogonal by Löwdin's method, and our own script averages over energy, so counts and shares are approximate.", "A shell's centre is the mean energy of the middle 80% of its filled states, over all its element's atoms, and its marks are the means around their 10% and 90% points. Its count includes its share of the bonds, so a formally empty shell has one too.", "Energies are from the Fermi level, and states are counted down to −12 eV, or −17 for La 5d, Sc 3d, Sn 5s and Sn 5p. A shell may have gaps between its marks, so its centre is a mean and needn't be a level. Weight in a distant band can pull a mark far out, and the centre too.", "Densities of states are of both spins, and are converged to about 5%, except beside narrow peaks and in dips. Those at the Fermi level are averaged over about 0.1 eV, so beside a steep edge they take in its tail.", "The rest of the states lies in shells that aren't named, such as most elements' outer s, or in no orbital, as between the atoms. Most metals' empty p shells aren't projected on, so their neighbours' counts and shares take in part of that weight.", "The d shells of La and Sc are wide enough to take in part of the neighbours' states, so their weight in the filled states and at the Fermi level can be too high.", "The f shell of La is empty in the free atom, so its count is mixed in from other states, and its weight in the filled states and at the Fermi level depends much on the projection.", "These states are calculated without spin–orbit coupling, which would split Sn 5p."], "structure": {"cell": {"a": 4.443, "c": 7.35}, "sites": [["La", "1a", 0, 0, 0], ["Sc", "1b", 0, 0, 0.5], ["Ni", "2d", "1/3", "2/3", 0.3324], ["Sn", "2d", "1/3", "2/3", 0.7101]], "relaxed_in": "r²SCAN", "starting_structure": "a guess, made by putting other elements into another crystal's structure, and relaxing or resizing it with learned potentials"}, "values": {"filled_shells": {"La 5d": {"electrons_per_atom": 2.1, "centre_eV": -1.99, "lower_mark_eV": -6.1, "upper_mark_eV": -0.4}, "La 4f": {"electrons_per_atom": 0.2, "centre_eV": -1.32, "lower_mark_eV": -3.8, "upper_mark_eV": -0.2}, "Sc 3d": {"electrons_per_atom": 1.9, "centre_eV": -2.08, "lower_mark_eV": -5.8, "upper_mark_eV": -0.4}, "Ni 3d": {"electrons_per_atom": 8.9, "centre_eV": -1.68, "lower_mark_eV": -2.7, "upper_mark_eV": -0.8}, "Sn 5s": {"electrons_per_atom": 1.4, "centre_eV": -7.74, "lower_mark_eV": -8.9, "upper_mark_eV": -4.8}, "Sn 5p": {"electrons_per_atom": 3.2, "centre_eV": -2.54, "lower_mark_eV": -4.4, "upper_mark_eV": -0.6}}, "states_at_the_fermi_level_per_eV_per_atom": 0.41, "mean_states_per_eV_per_atom_in_ranges_from_the_fermi_level": {"−1.5 to 0 eV": 1.29, "−0.3 to 0 eV": 0.48, "0 to 0.3 eV": 0.44, "0 to 1.5 eV": 0.52}, "shares_at_the_fermi_level_percent": {"Ni 3d": 33, "La 5d": 23, "Sn 5p": 23, "Sc 3d": 12, "La 4f": 3, "Sn 5s": 1, "the rest": 5}, "states_at_the_fermi_level_per_eV_per_atom_of_its_element": {"La 5d": 0.58, "La 4f": 0.064, "Sc 3d": 0.3, "Ni 3d": 0.41, "Sn 5s": 0.01, "Sn 5p": 0.28}}, "ground_state": {"method": "r²SCAN", "program": "our DFT code", "energy_above_hull_meV_per_atom": 0, "magnetic_order": "none"}, "notes_on_the_results": {"notes": ["Within 1.5 eV of the Fermi level the density of states, per eV and atom and averaged over about 0.1 eV, is highest (3.65) at −1.40 eV. It stays above half of that from −1.88 to −1.23 eV, which reaches beyond those 1.5 eV. Within 1.5 eV of the Fermi level it is lowest (0.41) at the Fermi level."]}, "run_times": {"this_property": ["Our DFT code, r²SCAN single point with density of states (6 atoms, 405 k-points, 2,601-point k-mesh for the density of states): 12 s on 16 vCPUs (AMD EPYC)."]}}